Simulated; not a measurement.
{"material": "P6₃/mmc MoS₂(0001) on Pnma SrCaGe(001)", "family": "junctions of semiconductors and insulators", "design": {"substrate": "SrCaGe", "film": "MoS2", "fit": 1}, "method": "One abrupt interface between two stoichiometric slabs in vacuum, at 0 K, with the film strained to the substrate. Indices are on the axes of each space group's standard setting. Each crystal was relaxed beforehand in r²SCAN+rVV10 in VASP. The learned potential PET-MAD ranked its faces and endings, and with D3 chose the arrangement, and but for magnetic metals and some other magnets set the film's thinning and inner displacements and each slab's far face, which DFT holds as they are. r²SCAN+rVV10 in our DFT code (PAW, 480 eV, dipole correction) relaxed up to 6 Å on each side of the interface, and the same atoms of each slab alone, for up to three pairs of endings. The values are those of the pair with the highest work of separation less the cost of its two cuts, which is the potential's less what the bare slabs gain in DFT. Band edges are those of the unstrained bulk crystals in HSE06, plus any spin–orbit shift from r²SCAN in VASP, lined up by the atoms' potentials in each slab's middle, and followed to the interface along any field there.", "check_against_measurements": {"summary": "The valence offsets were compared with published measurements on 103 pairs, whatever face was measured, and the conduction offsets on 40, many of them derived from measured gaps. They were 0.91 and 0.93 eV off (root mean square). Half of the valence offsets were within 0.38 eV, but 19 missed by over 1 eV, and the worst by 3.9 eV. Sorted afterwards, those with a face that is said to be made neutral by a partly filled plane, or with a warning of a field, did no better than predicting no change, and those with a gap of over 6 eV were about 1.2 eV off. The work and the dipole are unchecked. About a fifth of the library was added after this comparison: most of its magnets, ordered alloys and semimetals, every crystal of over 24 atoms, and those with Pr, Nd or a noble gas.", "properties": {"valence offset": {"bar": "missed, with a mean error in a change of 0.92 eV, against a bar of 0.35 and 1.76 for predicting no change", "least_change_taken_as_resolved": "0.95 eV"}, "conduction offset": {"bar": "missed, with a mean error in a change of 0.70 eV, against a bar of 0.35 and 1.42 for predicting no change", "least_change_taken_as_resolved": "0.95 eV"}}}, "warnings": ["Nothing tests how far the two crystals would react in time, or whether this interface could be grown. Other faces, endings or oxygen contents can give very different values."], "caution": "Some of these results are doubtful; see the notes after them.", "substrate": {"formula": "SrCaGe", "space_group": "Pnma", "lattice_lengths_A": [8.089, 4.923, 9.116], "face": "(001)", "cells_in_the_ending": 1, "outer_planes_before_relaxing": "Sr, CaGe at 0.8 Å, CaGe at 2.5 Å", "on_the_relaxed_bare_face": "each element's outermost atom lies at a depth of 0.0 Å for Sr, 0.8 Å for Ca and 0.8 Å for Ge", "hse06_gap_eV": 0.86, "r2scan_rvv10_gap_without_spin_orbit_coupling_eV": 0.73, "spin_orbit_coupling_included": true, "bare_ionisation_energy_eV": 2.68, "bare_electron_affinity_eV": 1.82}, "film": {"formula": "MoS2", "space_group": "P6_3/mmc", "lattice_lengths_A": [3.175, 3.175, 12.402], "face": "(0001)", "cells_in_the_ending": 1, "outer_planes_before_relaxing": "S, Mo at 1.6 Å", "on_the_relaxed_bare_face": "each element's outermost atom lies at a depth of 0.0 Å for S and 1.5 Å for Mo", "note": "The lattice lengths are the unstrained crystal's, and the bare levels the strained film's.", "hse06_gap_eV": 1.45, "r2scan_rvv10_gap_without_spin_orbit_coupling_eV": 1.01, "spin_orbit_coupling_included": true, "bare_ionisation_energy_eV": 5.76, "bare_electron_affinity_eV": 4.32}, "fit": "9 cells of MoS₂(0001) on 2 of SrCaGe(001), with [11-20] along [1-10], in 79.6 Å² and 168 atoms; the film is strained by +3.4% and −1.9% in the plane and +0.3% along its normal", "values": {"valence_offset_eV": -0.99, "conduction_offset_eV": -0.4, "work_of_separation_J_per_m2": 0.77, "shortest_distance_across_A": 2.86, "interface_dipole_eV": 2.09, "alignment": "staggered (type II), with the lower conduction edge in MoS₂ and the higher valence edge in SrCaGe"}, "standard_errors": {}, "definitions": {"valence_offset_eV": "The film's valence edge less the substrate's.", "conduction_offset_eV": "The film's conduction edge less the substrate's.", "work_of_separation_J_per_m2": "The energy to part the interface into two relaxed slabs, with the film still strained.", "shortest_distance_across_A": "The shortest distance between an atom of the substrate and one of the film.", "interface_dipole_eV": "How far joining raises the film's levels against the substrate's, from where a common vacuum level puts them."}, "search": ["the learned potential PET-MAD, with D3's dispersion, relaxed 32 placings, and has a work of separation of 1.05 J/m² for this one", "SrCaGe ends, before relaxing and in one cell of its face, in Sr, CaGe at 0.8 Å, CaGe at 2.5 Å", "MoS₂ ends, before relaxing and in one cell of its face, in S, Mo at 1.6 Å"], "other_endings": [], "bonding": "shortest distance across 2.86 Å (S–Sr, the film's atom first); contacts within 1.17 times their covalent radii and 0.7 Å of both atoms' shortest: S–Sr 7.5 per nm² at 2.86–3.27 Å, S–Ca 2.5 per nm² at 3.04–3.06 Å", "structure": {"cell_A": [[4.923, 8.089, 0.0], [-4.923, 8.089, 0.0], [0.0, 0.0, 60.48]], "symbols": "Sr Ge Ca Ca Ge Sr Sr Ge Ca Ca Ge Sr Sr Ge Ca Ca Ge Sr Sr Ge Ca Ca Ge Sr Sr Ge Ca Ca Ge Sr Sr Ge Ca Ca Ge Sr Sr Ge Ca Ca Ge Sr Sr Ge Ca Ca Ge Sr Sr Ge Ca Ca Ge Sr Sr Ge Ca Ca Ge Sr S Mo S S Mo S S Mo S S Mo S S Mo S S Mo S S Mo S S Mo S S Mo S S Mo S S Mo S S Mo S S Mo S S Mo S S Mo S S Mo S S Mo S S Mo S S Mo S S Mo S S Mo S S Mo S S Mo S S Mo S S Mo S S Mo S S Mo S S Mo S S Mo S S Mo S S Mo S S Mo S S Mo S S Mo S S Mo S S Mo S", "substrate_atoms": 60, "positions_from_the_learned_potential_A": [[-1.23, 11.81, 7.58], [-3.69, 10.06, 8.41], [1.23, 7.1, 8.39], [-1.23, 9.22, 9.88], [3.69, 6.14, 10.01], [1.23, 3.94, 10.81], [1.23, 7.97, 12.08], [-1.23, 10.25, 12.77], [-1.23, 13.33, 13.06], [1.23, 2.85, 14.41], [1.23, 5.93, 14.7], [-1.23, 8.26, 15.37], [-1.23, 12.31, 16.66], [-3.69, 9.98, 17.33], [1.23, 6.89, 17.62], [-1.23, 9.28, 18.97], [3.69, 6.2, 19.26], [1.23, 3.87, 19.92], [1.23, 7.91, 21.22], [-1.23, 10.25, 21.88], [-1.23, 13.33, 22.17], [1.23, 2.85, 23.53], [1.23, 5.93, 23.82], [-1.23, 8.23, 24.62], [-1.21, 12.16, 25.77], [-3.7, 10.02, 26.56], [1.22, 7.01, 26.7], [-1.22, 9.06, 28.52], [3.67, 6.17, 27.9], [1.25, 4.2, 28.87], [-1.23, 3.72, 7.58], [1.23, 10.06, 8.41], [-3.7, 7.1, 8.39], [3.69, 9.22, 9.88], [-1.24, 6.14, 10.01], [1.23, 12.03, 10.81], [-3.69, 7.97, 12.08], [-1.23, 2.16, 12.77], [-1.23, 5.24, 13.06], [1.23, 10.94, 14.41], [1.23, 14.02, 14.7], [3.69, 8.26, 15.37], [-1.23, 4.22, 16.66], [1.23, 9.98, 17.33], [-3.69, 6.89, 17.62], [3.69, 9.28, 18.97], [-1.23, 6.2, 19.26], [1.23, 11.96, 19.92], [-3.69, 7.91, 21.22], [-1.23, 2.16, 21.88], [-1.23, 5.24, 22.17], [1.23, 10.94, 23.53], [1.23, 14.02, 23.82], [3.69, 8.22, 24.63], [-1.25, 4.07, 25.79], [1.22, 10.05, 26.57], [-3.68, 7.01, 26.68], [3.68, 9.06, 28.53], [-1.21, 6.16, 27.94], [1.21, 12.54, 29.0], [-0.49, 9.98, 52.9], [-0.49, 8.17, 51.35], [-0.49, 9.98, 49.8], [-0.49, 8.17, 46.75], [-0.49, 9.99, 45.2], [-0.49, 8.17, 43.65], [-0.5, 9.98, 40.54], [-0.49, 8.17, 38.99], [-0.49, 9.98, 37.44], [-0.5, 8.18, 34.46], [-0.51, 9.99, 32.9], [-0.5, 8.17, 31.35], [1.15, 7.28, 52.9], [1.15, 5.47, 51.35], [1.15, 7.28, 49.8], [1.15, 5.48, 46.75], [1.15, 7.29, 45.2], [1.15, 5.48, 43.65], [1.15, 7.28, 40.54], [1.15, 5.47, 38.99], [1.15, 7.28, 37.44], [1.15, 5.49, 34.46], [1.15, 7.32, 32.91], [1.14, 5.51, 31.42], [2.79, 4.59, 52.9], [-2.13, 10.86, 51.35], [2.79, 4.59, 49.8], [-2.13, 10.87, 46.75], [2.79, 4.59, 45.2], [-2.14, 10.87, 43.65], [2.79, 4.59, 40.54], [-2.14, 10.86, 38.99], [2.79, 4.59, 37.44], [-2.15, 10.86, 34.45], [-2.12, 12.67, 32.91], [-2.13, 10.87, 31.31], [1.15, 12.68, 52.9], [1.15, 10.86, 51.35], [1.15, 12.68, 49.8], [1.15, 10.87, 46.75], [1.15, 12.68, 45.2], [1.15, 10.87, 43.65], [1.15, 12.68, 40.54], [1.15, 10.86, 38.99], [1.15, 12.68, 37.44], [1.15, 10.85, 34.47], [1.15, 12.67, 32.92], [1.15, 10.83, 31.37], [2.79, 9.98, 52.9], [2.79, 8.17, 51.35], [2.79, 9.98, 49.8], [2.79, 8.17, 46.75], [2.79, 9.99, 45.2], [2.79, 8.17, 43.65], [2.79, 9.98, 40.54], [2.79, 8.17, 38.99], [2.79, 9.98, 37.44], [2.8, 8.18, 34.45], [2.81, 9.98, 32.9], [2.8, 8.17, 31.34], [4.43, 7.28, 52.9], [-0.49, 13.56, 51.35], [4.43, 7.28, 49.8], [-0.49, 13.57, 46.75], [4.43, 7.29, 45.2], [-0.49, 13.57, 43.65], [4.43, 7.28, 40.54], [-0.49, 13.56, 38.99], [4.43, 7.28, 37.44], [-0.49, 13.57, 34.47], [-0.48, 15.38, 32.89], [-0.49, 13.56, 31.37], [-2.13, 7.28, 52.9], [-2.13, 5.47, 51.35], [-2.13, 7.28, 49.8], [-2.13, 5.48, 46.75], [-2.13, 7.29, 45.2], [-2.14, 5.48, 43.65], [-2.14, 7.28, 40.54], [-2.14, 5.47, 38.99], [-2.13, 7.28, 37.44], [-2.14, 5.48, 34.47], [-2.15, 7.29, 32.9], [-2.13, 5.47, 31.38], [-0.49, 4.59, 52.9], [-0.49, 2.77, 51.35], [-0.49, 4.59, 49.8], [-0.49, 2.78, 46.75], [-0.49, 4.59, 45.2], [-0.49, 2.78, 43.65], [-0.5, 4.59, 40.54], [-0.49, 2.77, 38.99], [-0.49, 4.59, 37.44], [-0.48, 2.77, 34.45], [-0.5, 4.58, 32.91], [-0.49, 2.78, 31.31], [1.15, 1.89, 52.9], [-3.77, 8.17, 51.35], [1.15, 1.89, 49.8], [-3.78, 8.17, 46.75], [1.15, 1.9, 45.2], [-3.78, 8.17, 43.65], [1.15, 1.89, 40.54], [-3.78, 8.17, 38.99], [1.15, 1.89, 37.44], [-3.78, 8.18, 34.45], [1.15, 1.89, 32.87], [-3.77, 8.16, 31.32]], "relaxed_positions_A": [[-1.23, 11.81, 7.58], [-3.69, 10.06, 8.41], [1.23, 7.1, 8.39], [-1.23, 9.22, 9.88], [3.69, 6.14, 10.01], [1.23, 3.94, 10.81], [1.23, 7.97, 12.08], [-1.23, 10.25, 12.77], [-1.23, 13.33, 13.06], [1.23, 2.85, 14.41], [1.23, 5.93, 14.7], [-1.23, 8.26, 15.37], [-1.23, 12.31, 16.66], [-3.69, 9.98, 17.33], [1.23, 6.89, 17.62], [-1.23, 9.28, 18.97], [3.69, 6.2, 19.26], [1.23, 3.87, 19.92], [1.23, 7.91, 21.22], [-1.23, 10.25, 21.88], [-1.23, 13.33, 22.17], [1.23, 2.85, 23.53], [1.23, 5.93, 23.82], [-1.24, 8.24, 24.55], [-1.22, 12.19, 25.76], [-3.7, 9.99, 26.53], [1.22, 7.0, 26.7], [-1.2, 9.06, 28.45], [3.66, 6.13, 28.06], [1.23, 4.14, 28.83], [-1.23, 3.72, 7.58], [1.23, 10.06, 8.41], [-3.7, 7.1, 8.39], [3.69, 9.22, 9.88], [-1.24, 6.14, 10.01], [1.23, 12.03, 10.81], [-3.69, 7.97, 12.08], [-1.23, 2.16, 12.77], [-1.23, 5.24, 13.06], [1.23, 10.94, 14.41], [1.23, 14.02, 14.7], [3.69, 8.26, 15.37], [-1.23, 4.22, 16.66], [1.23, 9.98, 17.33], [-3.69, 6.89, 17.62], [3.69, 9.28, 18.97], [-1.23, 6.2, 19.26], [1.23, 11.96, 19.92], [-3.69, 7.91, 21.22], [-1.23, 2.16, 21.88], [-1.23, 5.24, 22.17], [1.23, 10.94, 23.53], [1.23, 14.02, 23.82], [3.7, 8.24, 24.55], [-1.25, 4.1, 25.77], [1.22, 10.03, 26.59], [-3.7, 7.01, 26.71], [3.65, 9.06, 28.47], [-1.22, 6.13, 28.07], [1.21, 12.47, 28.93], [-0.49, 10.02, 52.96], [-0.49, 8.21, 51.41], [-0.49, 10.02, 49.86], [-0.49, 8.22, 46.81], [-0.49, 10.03, 45.26], [-0.49, 8.22, 43.72], [-0.49, 10.02, 40.6], [-0.49, 8.21, 39.05], [-0.49, 10.02, 37.5], [-0.5, 8.16, 34.4], [-0.51, 9.98, 32.86], [-0.5, 8.18, 31.27], [1.15, 7.32, 52.96], [1.15, 5.51, 51.41], [1.16, 7.32, 49.86], [1.15, 5.52, 46.81], [1.15, 7.33, 45.26], [1.15, 5.52, 43.72], [1.15, 7.33, 40.6], [1.15, 5.51, 39.05], [1.15, 7.33, 37.5], [1.16, 5.49, 34.39], [1.16, 7.33, 32.84], [1.15, 5.53, 31.33], [2.8, 4.63, 52.96], [-2.13, 10.9, 51.41], [2.8, 4.63, 49.86], [-2.13, 10.91, 46.81], [2.79, 4.64, 45.26], [-2.13, 10.91, 43.72], [2.79, 4.63, 40.6], [-2.13, 10.91, 39.05], [2.79, 4.63, 37.5], [-2.15, 10.87, 34.39], [-2.1, 12.69, 32.85], [-2.12, 10.86, 31.26], [1.15, 12.72, 52.96], [1.15, 10.9, 51.41], [1.16, 12.72, 49.86], [1.15, 10.91, 46.81], [1.15, 12.73, 45.26], [1.15, 10.91, 43.72], [1.15, 12.72, 40.6], [1.15, 10.91, 39.05], [1.15, 12.72, 37.5], [1.16, 10.86, 34.4], [1.15, 12.7, 32.87], [1.15, 10.83, 31.34], [2.8, 10.02, 52.96], [2.8, 8.21, 51.41], [2.8, 10.02, 49.86], [2.79, 8.22, 46.81], [2.79, 10.03, 45.26], [2.79, 8.22, 43.72], [2.79, 10.02, 40.6], [2.79, 8.21, 39.05], [2.79, 10.02, 37.5], [2.82, 8.16, 34.39], [2.82, 9.98, 32.86], [2.81, 8.18, 31.27], [4.44, 7.32, 52.96], [-0.49, 13.6, 51.41], [4.44, 7.32, 49.86], [-0.49, 13.61, 46.81], [4.43, 7.33, 45.26], [-0.49, 13.61, 43.72], [4.43, 7.33, 40.6], [-0.49, 13.6, 39.05], [4.43, 7.33, 37.5], [-0.49, 13.57, 34.41], [-0.48, 15.36, 32.82], [-0.5, 13.57, 31.26], [-2.13, 7.32, 52.96], [-2.13, 5.51, 51.41], [-2.13, 7.32, 49.86], [-2.13, 5.52, 46.81], [-2.13, 7.33, 45.26], [-2.13, 5.52, 43.72], [-2.13, 7.33, 40.6], [-2.13, 5.51, 39.05], [-2.13, 7.33, 37.5], [-2.13, 5.48, 34.41], [-2.14, 7.28, 32.83], [-2.11, 5.48, 31.27], [-0.49, 4.63, 52.96], [-0.49, 2.81, 51.41], [-0.49, 4.63, 49.86], [-0.49, 2.82, 46.81], [-0.49, 4.64, 45.26], [-0.49, 2.82, 43.72], [-0.49, 4.63, 40.6], [-0.49, 2.82, 39.05], [-0.49, 4.63, 37.5], [-0.47, 2.78, 34.39], [-0.51, 4.6, 32.85], [-0.49, 2.78, 31.26], [1.15, 1.93, 52.96], [-3.77, 8.21, 51.41], [1.16, 1.93, 49.86], [-3.77, 8.22, 46.81], [1.15, 1.94, 45.26], [-3.77, 8.22, 43.72], [1.15, 1.93, 40.6], [-3.77, 8.21, 39.05], [1.15, 1.93, 37.5], [-3.77, 8.17, 34.37], [1.15, 1.9, 32.82], [-3.77, 8.17, 31.25]], "largest_force_eV_per_A": 0.057}, "notes_on_the_results": {"warnings": ["The joined cell has next to no gap in r²SCAN, so the offsets depend on how the states there are filled."]}, "run_times": ["structure search with the learned potential PET-MAD and D3 (168 atoms): 272 s on 16 vCPUs (AMD EPYC).", "r²SCAN+rVV10 potentials and edges of a bulk crystal in our DFT code, 2 runs (6 to 12 atoms): 5 to 16 s each on 16 vCPUs (AMD EPYC, Intel Xeon).", "HSE06 band edges of a bulk crystal in our DFT code, 2 runs (6 to 12 atoms): 6 to 9 s each on 16 vCPUs (AMD EPYC).", "r²SCAN+rVV10 relaxation of a slab in our DFT code, 3 runs (60 to 168 atoms): 33 to 873 s each on 16 vCPUs (AMD EPYC, Intel Xeon).", "r²SCAN+rVV10 single point of a slab in our DFT code (168 atoms): 343 s on 60 vCPUs (AMD EPYC).", "r²SCAN+rVV10 single point of a slab in our DFT code, 2 runs (60 to 108 atoms): 80 to 97 s each on 16 vCPUs (AMD EPYC)."]}